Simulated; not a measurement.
{"material": "P6₃/m Nb₃Se₄(10-10) on Pca2₁ ZrO₂(100)", "family": "metals on semiconductors and insulators", "design": {"substrate": "ZrO2 Pca2_1", "film": "Nb3Se4", "fit": 1}, "method": "One abrupt interface between two stoichiometric slabs in vacuum, at 0 K, with the film strained to the substrate. Indices are on the axes of each space group's standard setting. Each crystal was relaxed beforehand in r²SCAN+rVV10 in VASP. The learned potential PET-MAD ranked its faces and endings, and with D3 chose the arrangement, and but for magnetic metals and some other magnets set the film's thinning and inner displacements and each slab's far face, which DFT holds as they are. r²SCAN+rVV10 in our DFT code (PAW, 480 eV, dipole correction) relaxed up to 6 Å on each side of the interface, and the same atoms of each slab alone, for up to three pairs of endings. The values are those of the pair with the highest work of separation less the cost of its two cuts, which is the potential's less what the bare slabs gain in DFT. Band edges are those of the unstrained bulk crystals in HSE06, plus any spin–orbit shift from r²SCAN in VASP, lined up by the atoms' potentials in each slab's middle, and followed to the interface along any field there.", "check_against_measurements": {"summary": "The barriers were compared with published measurements on 249 pairs, whatever face was measured and with a pair's two barriers related by its measured gap, and were 0.45 eV off for electrons and 0.53 for holes (root mean square), with the largest misses on wide gaps. Their differences between two substrates under one metal beat predicting none, though for electrons only narrowly without the gaps of over 5 eV, but those between two metals on one substrate didn't: they were 0.44 eV off against 0.38, though 70% of those measured at 0.2 eV or more had the right sign. The works were compared with those of 62 pairs, mostly from liquid drops on ceramics or glass and then raised by 28% (the median by which the solid metals' calculated surface energies exceed their liquids' measured surface tensions), and were 0.76 J/m² too high on average, most of all on nitrides, SiC and diamond, and their differences were worse than predicting none (1.04 against 0.54 J/m²). The dipole is unchecked. Where two metals' barriers were calculated to differ by 0.65 eV or more, the measured difference was typically a third of that, so a ranking of metals is the calculation's, and may not hold in real contacts. The 25 electron barriers that were calculated at 0.6 eV or less, with 1.5 eV or more for holes, were 0.5 eV too low on average. About a fifth of the library was added after this comparison: most of its magnets, ordered alloys and semimetals, every crystal of over 24 atoms, and those with Pr, Nd or a noble gas. Eleven electron barriers with those metals, seven of them Cr's, were then 0.77 eV off, or 0.43 without Cr on BN, which was 2.2 eV too low. Three more were stopped unfinished.", "properties": {"electron barrier": {"bar": "missed, with an error in a change of substrate of 0.63 eV, against a bar of 0.40 and 1.31 for predicting no change", "least_change_taken_as_resolved": "0.65 eV"}, "hole barrier": {"bar": "missed, with an error in a change of substrate of 0.80 eV, against a bar of 0.40 and 1.71 for predicting no change", "least_change_taken_as_resolved": "0.8 eV"}}, "failed": {"a barrier's change between two metals on one substrate": "an error of 0.44 eV, against a bar of 0.40 and 0.38 for predicting no change", "work of separation": "an error in a change of 1.04 J/m², against a bar of 0.45 and 0.54 for predicting no change"}}, "known_limit": "Against measurements of liquid metals on crystals with a gap, this method's works of separation did worse than predicting no change. They are those of ideal, clean faces, and can be many times the measured ones, above all on diamond, SiC and nitrides.", "warnings": ["Nothing tests how far the two crystals would react in time, or whether this interface could be grown. Other faces, endings or oxygen contents can give very different values."], "caution": "Some of these results are doubtful; see the notes after them.", "substrate": {"formula": "ZrO2", "space_group": "Pca2_1", "lattice_lengths_A": [5.272, 5.064, 5.085], "face": "(100)", "cells_in_the_ending": 1, "outer_planes_before_relaxing": "O, O at 0.5 Å, Zr at 1.1 Å, Zr at 1.4 Å (the cut goes through a plane of O₂, and leaves it partly filled, with O)", "on_the_relaxed_bare_face": "each element's outermost atom lies at a depth of 0.0 Å for O and 0.9 Å for Zr", "hse06_gap_eV": 5.5, "r2scan_rvv10_gap_without_spin_orbit_coupling_eV": 4.39, "spin_orbit_coupling_included": true, "bare_ionisation_energy_eV": 8.54, "bare_electron_affinity_eV": 3.04}, "film": {"formula": "Nb3Se4", "space_group": "P6_3/m", "lattice_lengths_A": [10.063, 10.063, 3.47], "face": "(10-10)", "cells_in_the_ending": 1, "outer_planes_before_relaxing": "Nb, Se at 0.4 Å, Se at 1.5 Å, Nb at 1.9 Å", "on_the_relaxed_bare_face": "each element's outermost atom lies at a depth of 0.0 Å for Nb and 0.1 Å for Se", "note": "The lattice lengths are the unstrained crystal's, and the bare levels the strained film's.", "bare_work_function_eV": 3.58}, "fit": "3 cells of Nb₃Se₄(10-10) on 4 of ZrO₂(100), with [1-210] along [010], in 103.0 Å² and 252 atoms; the film is strained by +0.7% and −2.3% in the plane and +0.9% along its normal", "values": {"electron_barrier_eV": 0.72, "hole_barrier_eV": 4.78, "work_of_separation_J_per_m2": 1.13, "shortest_distance_across_A": 2.1, "interface_dipole_eV": -0.18}, "standard_errors": {}, "definitions": {"electron_barrier_eV": "The substrate's conduction edge less the Fermi level.", "hole_barrier_eV": "The Fermi level less the substrate's valence edge.", "work_of_separation_J_per_m2": "The energy to part the interface into two relaxed slabs, with the film still strained.", "shortest_distance_across_A": "The shortest distance between an atom of the substrate and one of the film.", "interface_dipole_eV": "How far joining raises the film's levels against the substrate's, from where a common vacuum level puts them."}, "search": ["the learned potential PET-MAD, with D3's dispersion, relaxed 64 placings of 2 pairs of endings, and has a work of separation of 1.44 J/m² for this one", "ZrO₂ ends, before relaxing and in one cell of its face, in O, O at 0.5 Å, Zr at 1.1 Å, Zr at 1.4 Å (the cut goes through a plane of O₂, and leaves it partly filled, with O)", "Nb₃Se₄ ends, before relaxing and in one cell of its face, in Nb, Se at 0.4 Å, Se at 1.5 Å, Nb at 1.9 Å"], "other_endings": ["in the same DFT with Nb₃Se₄ ending in Se, Se₂ at 0.5 Å, Nb at 0.9 Å, Nb₂ at 1.9 Å, which ranks 0.61 J/m² behind: electron barrier 2.11 eV, hole barrier 3.39 eV, dipole −0.16 eV and work of separation 0.51 J/m², with a bare work function of 4.99 eV for Nb₃Se₄ and Nb–O nearest across (its joined cell's furthest atom, of O, moved 2.78 Å; less sure, for a rearranged joined cell)"], "bonding": "shortest distance across 2.10 Å (Nb–O, the film's atom first); contacts within 1.17 times their covalent radii and 0.7 Å of both atoms' shortest: Nb–O 4.9 per nm² at 2.10–2.45 Å, Se–Zr 2.9 per nm² at 2.71–3.23 Å", "structure": {"cell_A": [[10.128, 0.0, 0.0], [0.0, 10.171, 0.0], [0.0, 0.0, 50.4]], "symbols": "O O Zr Zr O O O O Zr Zr O O O O Zr Zr O O O O Zr Zr O O O O Zr Zr O O O O Zr Zr O O O O Zr Zr O O O O Zr Zr O O O O Zr Zr O O O O Zr Zr O O O O Zr Zr O O O O Zr Zr O O O O Zr Zr O O O O Zr Zr O O O O Zr Zr O O O O Zr Zr O O O O Zr Zr O O O O Zr Zr O O O O Zr Zr O O O O Zr Zr O O O O Zr Zr O O O O Zr Zr O O O O Zr Zr O O O O Zr Zr O O O O Zr Zr O O O O Zr Zr O O O O Zr Zr O O O O Zr Zr O O Se Se Se Nb Nb Nb Nb Se Se Se Nb Se Se Nb Se Se Se Nb Nb Nb Nb Se Se Se Nb Se Se Nb Se Se Se Nb Nb Nb Nb Se Se Se Nb Se Se Nb Se Se Se Nb Nb Nb Nb Se Se Se Nb Se Se Nb Se Se Se Nb Nb Nb Nb Se Se Se Nb Se Se Nb Se Se Se Nb Nb Nb Nb Se Se Se Nb Se Se Nb", "substrate_atoms": 168, "positions_from_the_learned_potential_A": [[5.09, 3.84, 7.37], [2.51, 1.14, 7.55], [1.22, 2.55, 8.32], [3.83, 10.12, 8.47], [2.74, 3.48, 9.17], [0.1, 1.27, 9.43], [0.11, 3.8, 9.97], [2.77, 0.86, 10.3], [3.85, 2.54, 10.91], [1.19, 10.15, 11.2], [2.21, 3.31, 11.8], [4.89, 1.26, 12.22], [4.88, 3.8, 12.54], [2.17, 0.71, 13.01], [1.18, 2.55, 13.54], [3.88, 0.01, 13.87], [2.89, 3.25, 14.4], [0.19, 1.27, 14.93], [0.19, 3.81, 15.12], [2.89, 0.71, 15.64], [3.88, 2.55, 16.18], [1.18, 0.01, 16.5], [2.17, 3.25, 17.04], [4.87, 1.27, 17.57], [4.87, 3.81, 17.75], [2.17, 0.71, 18.28], [1.18, 2.55, 18.82], [3.88, 0.01, 19.14], [2.89, 3.25, 19.68], [0.15, 1.25, 20.17], [0.23, 3.79, 20.44], [2.83, 0.76, 20.97], [3.89, 2.58, 21.43], [1.19, 10.1, 21.75], [2.28, 3.25, 22.56], [4.87, 1.26, 22.82], [4.88, 3.98, 23.07], [2.15, 0.69, 23.75], [0.81, 2.19, 24.13], [3.93, 0.58, 24.61], [1.61, 3.67, 25.2], [9.65, 1.09, 25.26], [5.09, 8.92, 7.37], [2.51, 6.23, 7.55], [1.22, 7.64, 8.32], [3.83, 5.04, 8.47], [2.74, 8.57, 9.17], [0.1, 6.35, 9.43], [0.11, 8.89, 9.97], [2.77, 5.95, 10.3], [3.85, 7.63, 10.91], [1.19, 5.06, 11.2], [2.21, 8.4, 11.8], [4.89, 6.35, 12.22], [4.88, 8.89, 12.54], [2.17, 5.79, 13.01], [1.18, 7.64, 13.54], [3.88, 5.09, 13.87], [2.89, 8.34, 14.4], [0.19, 6.36, 14.93], [0.19, 8.9, 15.12], [2.89, 5.79, 15.64], [3.88, 7.64, 16.18], [1.18, 5.09, 16.5], [2.17, 8.34, 17.04], [4.87, 6.36, 17.57], [4.87, 8.9, 17.75], [2.17, 5.79, 18.28], [1.18, 7.64, 18.82], [3.88, 5.09, 19.14], [2.89, 8.34, 19.68], [0.17, 6.34, 20.22], [0.21, 8.87, 20.42], [2.87, 5.76, 20.96], [3.76, 7.57, 21.41], [1.24, 4.95, 21.84], [2.31, 8.39, 22.56], [5.11, 6.8, 22.68], [4.82, 9.04, 24.38], [2.37, 5.83, 23.67], [1.12, 7.43, 24.09], [3.57, 4.5, 24.67], [0.36, 8.8, 25.49], [0.0, 6.07, 25.41], [0.03, 3.84, 7.37], [7.57, 1.14, 7.55], [6.28, 2.55, 8.32], [8.89, 10.12, 8.47], [7.8, 3.48, 9.17], [5.16, 1.27, 9.43], [5.18, 3.8, 9.97], [7.83, 0.86, 10.3], [8.92, 2.54, 10.91], [6.25, 10.15, 11.2], [7.27, 3.31, 11.8], [9.95, 1.26, 12.22], [9.94, 3.8, 12.54], [7.24, 0.71, 13.01], [6.24, 2.55, 13.54], [8.95, 0.01, 13.87], [7.95, 3.25, 14.4], [5.26, 1.27, 14.93], [5.26, 3.81, 15.12], [7.95, 0.71, 15.64], [8.95, 2.55, 16.18], [6.24, 0.01, 16.5], [7.24, 3.25, 17.04], [9.93, 1.27, 17.57], [9.93, 3.81, 17.75], [7.24, 0.71, 18.28], [6.24, 2.55, 18.82], [8.95, 0.01, 19.14], [7.95, 3.25, 19.68], [5.21, 1.29, 20.21], [5.27, 3.85, 20.44], [7.86, 0.8, 20.92], [8.94, 2.54, 21.39], [6.29, 0.05, 21.83], [7.3, 3.42, 22.37], [9.92, 1.13, 22.64], [9.87, 3.68, 23.05], [7.2, 0.86, 23.77], [6.4, 2.7, 24.07], [8.64, 9.62, 24.3], [7.78, 3.61, 25.17], [4.62, 2.45, 25.14], [0.03, 8.92, 7.37], [7.57, 6.23, 7.55], [6.28, 7.64, 8.32], [8.89, 5.04, 8.47], [7.8, 8.57, 9.17], [5.16, 6.35, 9.43], [5.18, 8.89, 9.97], [7.83, 5.95, 10.3], [8.92, 7.63, 10.91], [6.25, 5.06, 11.2], [7.27, 8.4, 11.8], [9.95, 6.35, 12.22], [9.94, 8.89, 12.54], [7.24, 5.79, 13.01], [6.24, 7.64, 13.54], [8.95, 5.09, 13.87], [7.95, 8.34, 14.4], [5.26, 6.36, 14.93], [5.26, 8.9, 15.12], [7.95, 5.79, 15.64], [8.95, 7.64, 16.18], [6.24, 5.09, 16.5], [7.24, 8.34, 17.04], [9.93, 6.36, 17.57], [9.93, 8.9, 17.75], [7.24, 5.79, 18.28], [6.24, 7.64, 18.82], [8.95, 5.09, 19.14], [7.95, 8.34, 19.68], [5.21, 6.37, 20.17], [5.21, 8.92, 20.62], [7.9, 5.85, 20.94], [8.93, 7.61, 21.42], [6.17, 5.22, 21.78], [7.41, 8.65, 22.57], [10.05, 6.26, 22.79], [9.95, 8.72, 22.98], [7.28, 5.96, 23.59], [5.97, 7.34, 24.48], [8.86, 5.01, 24.25], [7.58, 8.3, 25.3], [4.89, 5.84, 25.28], [8.1, 7.33, 43.03], [1.09, 9.02, 42.71], [4.85, 9.02, 42.49], [2.99, 7.33, 41.94], [7.47, 9.02, 41.22], [9.81, 7.32, 41.09], [4.06, 9.02, 39.96], [2.13, 7.32, 39.55], [6.13, 7.32, 39.64], [9.17, 9.02, 39.25], [6.88, 9.03, 37.65], [4.3, 8.99, 37.25], [8.14, 7.34, 36.17], [5.56, 7.3, 35.78], [3.21, 7.29, 34.26], [6.22, 9.01, 33.78], [0.06, 9.01, 33.71], [8.29, 7.31, 33.36], [2.56, 8.99, 32.43], [4.82, 7.31, 32.21], [9.21, 9.02, 31.31], [7.32, 7.31, 30.93], [1.14, 7.31, 30.88], [4.16, 8.98, 30.36], [1.82, 8.92, 28.87], [9.28, 9.07, 28.58], [2.81, 7.32, 27.07], [0.26, 7.38, 27.1], [8.1, 0.55, 43.03], [1.09, 2.24, 42.71], [4.85, 2.24, 42.49], [2.99, 0.55, 41.94], [7.47, 2.24, 41.22], [9.81, 0.54, 41.09], [4.06, 2.23, 39.96], [2.13, 0.54, 39.55], [6.13, 0.54, 39.64], [9.17, 2.24, 39.25], [6.88, 2.25, 37.65], [4.3, 2.21, 37.25], [8.14, 0.56, 36.17], [5.56, 0.52, 35.78], [3.21, 0.51, 34.26], [6.22, 2.23, 33.78], [0.06, 2.23, 33.71], [8.29, 0.53, 33.36], [2.56, 2.21, 32.43], [4.81, 0.51, 32.2], [9.22, 2.23, 31.28], [7.31, 0.54, 30.94], [1.17, 0.52, 30.84], [4.18, 2.2, 30.37], [1.86, 2.17, 28.8], [9.41, 2.25, 28.38], [3.0, 0.45, 27.23], [0.42, 0.42, 27.02], [8.1, 3.94, 43.03], [1.09, 5.63, 42.71], [4.85, 5.63, 42.49], [2.99, 3.94, 41.94], [7.47, 5.63, 41.22], [9.81, 3.93, 41.09], [4.06, 5.63, 39.96], [2.13, 3.93, 39.55], [6.13, 3.93, 39.64], [9.17, 5.63, 39.25], [6.88, 5.64, 37.65], [4.3, 5.6, 37.25], [8.14, 3.95, 36.17], [5.56, 3.91, 35.78], [3.21, 3.9, 34.26], [6.22, 5.62, 33.78], [0.06, 5.62, 33.71], [8.29, 3.92, 33.36], [2.56, 5.6, 32.43], [4.81, 3.92, 32.19], [9.22, 5.59, 31.29], [7.31, 3.91, 30.93], [1.17, 3.9, 30.83], [4.17, 5.65, 30.38], [1.81, 5.71, 28.85], [9.31, 5.54, 28.48], [3.25, 3.98, 27.58], [0.71, 3.94, 27.07]], "relaxed_positions_A": [[5.09, 3.84, 7.37], [2.51, 1.14, 7.55], [1.22, 2.55, 8.32], [3.83, 10.12, 8.47], [2.74, 3.48, 9.17], [0.1, 1.27, 9.43], [0.11, 3.8, 9.97], [2.77, 0.86, 10.3], [3.85, 2.54, 10.91], [1.19, 10.15, 11.2], [2.21, 3.31, 11.8], [4.89, 1.26, 12.22], [4.88, 3.8, 12.54], [2.17, 0.71, 13.01], [1.18, 2.55, 13.54], [3.88, 0.01, 13.87], [2.89, 3.25, 14.4], [0.19, 1.27, 14.93], [0.19, 3.81, 15.12], [2.89, 0.71, 15.64], [3.88, 2.55, 16.18], [1.18, 0.01, 16.5], [2.17, 3.25, 17.04], [4.87, 1.27, 17.57], [4.87, 3.81, 17.75], [2.17, 0.71, 18.28], [1.18, 2.55, 18.82], [3.88, 0.01, 19.14], [2.89, 3.25, 19.68], [0.16, 1.26, 20.13], [0.24, 3.81, 20.43], [2.85, 0.75, 20.93], [3.94, 2.56, 21.45], [1.22, 10.1, 21.8], [2.34, 3.24, 22.56], [4.9, 1.26, 22.77], [4.91, 3.96, 23.03], [2.17, 0.7, 23.73], [0.81, 2.16, 24.25], [3.93, 0.54, 24.63], [1.6, 3.77, 25.14], [9.56, 1.03, 25.25], [5.09, 8.92, 7.37], [2.51, 6.23, 7.55], [1.22, 7.64, 8.32], [3.83, 5.04, 8.47], [2.74, 8.57, 9.17], [0.1, 6.35, 9.43], [0.11, 8.89, 9.97], [2.77, 5.95, 10.3], [3.85, 7.63, 10.91], [1.19, 5.06, 11.2], [2.21, 8.4, 11.8], [4.89, 6.35, 12.22], [4.88, 8.89, 12.54], [2.17, 5.79, 13.01], [1.18, 7.64, 13.54], [3.88, 5.09, 13.87], [2.89, 8.34, 14.4], [0.19, 6.36, 14.93], [0.19, 8.9, 15.12], [2.89, 5.79, 15.64], [3.88, 7.64, 16.18], [1.18, 5.09, 16.5], [2.17, 8.34, 17.04], [4.87, 6.36, 17.57], [4.87, 8.9, 17.75], [2.17, 5.79, 18.28], [1.18, 7.64, 18.82], [3.88, 5.09, 19.14], [2.89, 8.34, 19.68], [0.16, 6.37, 20.15], [0.22, 8.9, 20.4], [2.87, 5.77, 20.92], [3.77, 7.57, 21.44], [1.31, 4.91, 21.9], [2.32, 8.41, 22.54], [5.13, 6.74, 22.62], [4.88, 9.06, 24.11], [2.41, 5.82, 23.61], [1.14, 7.42, 24.13], [3.58, 4.47, 24.68], [0.3, 8.8, 25.43], [-0.09, 6.14, 25.32], [0.03, 3.84, 7.37], [7.57, 1.14, 7.55], [6.28, 2.55, 8.32], [8.89, 10.12, 8.47], [7.8, 3.48, 9.17], [5.16, 1.27, 9.43], [5.18, 3.8, 9.97], [7.83, 0.86, 10.3], [8.92, 2.54, 10.91], [6.25, 10.15, 11.2], [7.27, 3.31, 11.8], [9.95, 1.26, 12.22], [9.94, 3.8, 12.54], [7.24, 0.71, 13.01], [6.24, 2.55, 13.54], [8.95, 0.01, 13.87], [7.95, 3.25, 14.4], [5.26, 1.27, 14.93], [5.26, 3.81, 15.12], [7.95, 0.71, 15.64], [8.95, 2.55, 16.18], [6.24, 0.01, 16.5], [7.24, 3.25, 17.04], [9.93, 1.27, 17.57], [9.93, 3.81, 17.75], [7.24, 0.71, 18.28], [6.24, 2.55, 18.82], [8.95, 0.01, 19.14], [7.95, 3.25, 19.68], [5.23, 1.28, 20.16], [5.28, 3.84, 20.4], [7.87, 0.77, 20.91], [8.98, 2.53, 21.42], [6.31, 0.01, 21.87], [7.34, 3.41, 22.36], [9.96, 1.14, 22.64], [9.92, 3.66, 23.06], [7.2, 0.84, 23.75], [6.42, 2.67, 24.08], [8.66, 9.57, 24.33], [7.8, 3.61, 25.14], [4.62, 2.42, 25.08], [0.03, 8.92, 7.37], [7.57, 6.23, 7.55], [6.28, 7.64, 8.32], [8.89, 5.04, 8.47], [7.8, 8.57, 9.17], [5.16, 6.35, 9.43], [5.18, 8.89, 9.97], [7.83, 5.95, 10.3], [8.92, 7.63, 10.91], [6.25, 5.06, 11.2], [7.27, 8.4, 11.8], [9.95, 6.35, 12.22], [9.94, 8.89, 12.54], [7.24, 5.79, 13.01], [6.24, 7.64, 13.54], [8.95, 5.09, 13.87], [7.95, 8.34, 14.4], [5.26, 6.36, 14.93], [5.26, 8.9, 15.12], [7.95, 5.79, 15.64], [8.95, 7.64, 16.18], [6.24, 5.09, 16.5], [7.24, 8.34, 17.04], [9.93, 6.36, 17.57], [9.93, 8.9, 17.75], [7.24, 5.79, 18.28], [6.24, 7.64, 18.82], [8.95, 5.09, 19.14], [7.95, 8.34, 19.68], [5.22, 6.36, 20.12], [5.21, 8.91, 20.59], [7.92, 5.84, 20.9], [8.97, 7.59, 21.43], [6.19, 5.19, 21.77], [7.43, 8.6, 22.55], [10.07, 6.23, 22.73], [9.97, 8.71, 22.96], [7.29, 5.97, 23.52], [5.97, 7.34, 24.44], [8.86, 5.0, 24.21], [7.53, 8.28, 25.3], [4.94, 5.81, 25.22], [8.13, 7.3, 43.01], [1.12, 9.0, 42.69], [4.88, 9.0, 42.47], [3.02, 7.31, 41.92], [7.5, 9.0, 41.2], [9.84, 7.3, 41.07], [4.09, 8.99, 39.94], [2.16, 7.3, 39.53], [6.16, 7.3, 39.61], [9.2, 9.0, 39.23], [6.91, 9.01, 37.63], [4.32, 8.97, 37.23], [8.17, 7.31, 36.15], [5.59, 7.28, 35.76], [3.23, 7.27, 34.24], [6.25, 8.99, 33.75], [0.09, 8.98, 33.69], [8.32, 7.29, 33.34], [2.59, 8.97, 32.41], [4.85, 7.29, 32.18], [9.25, 9.0, 31.28], [7.37, 7.28, 30.89], [1.16, 7.28, 30.82], [4.19, 8.95, 30.32], [1.84, 8.85, 28.73], [9.32, 9.05, 28.52], [2.81, 7.3, 26.89], [0.26, 7.33, 27.05], [8.13, 0.52, 43.01], [1.12, 2.22, 42.69], [4.88, 2.22, 42.47], [3.02, 0.53, 41.92], [7.5, 2.22, 41.2], [9.84, 0.52, 41.07], [4.09, 2.21, 39.94], [2.16, 0.52, 39.53], [6.16, 0.52, 39.61], [9.2, 2.22, 39.23], [6.91, 2.23, 37.63], [4.32, 2.19, 37.23], [8.17, 0.53, 36.15], [5.59, 0.5, 35.76], [3.23, 0.49, 34.24], [6.25, 2.21, 33.75], [0.09, 2.2, 33.69], [8.32, 0.51, 33.34], [2.59, 2.19, 32.41], [4.85, 0.48, 32.16], [9.27, 2.2, 31.26], [7.36, 0.52, 30.9], [1.21, 0.49, 30.8], [4.23, 2.19, 30.35], [1.93, 2.2, 28.74], [9.44, 2.23, 28.43], [3.07, 0.42, 27.2], [0.45, 0.5, 27.01], [8.13, 3.91, 43.01], [1.12, 5.61, 42.69], [4.88, 5.61, 42.47], [3.02, 3.92, 41.92], [7.5, 5.61, 41.2], [9.84, 3.91, 41.07], [4.09, 5.6, 39.94], [2.16, 3.91, 39.53], [6.16, 3.91, 39.61], [9.2, 5.61, 39.23], [6.91, 5.62, 37.63], [4.32, 5.58, 37.23], [8.17, 3.92, 36.15], [5.59, 3.89, 35.76], [3.23, 3.88, 34.24], [6.25, 5.6, 33.75], [0.09, 5.59, 33.69], [8.32, 3.9, 33.34], [2.59, 5.58, 32.41], [4.85, 3.91, 32.16], [9.25, 5.57, 31.27], [7.36, 3.89, 30.9], [1.21, 3.89, 30.8], [4.21, 5.63, 30.35], [1.86, 5.71, 28.75], [9.34, 5.5, 28.44], [3.33, 3.99, 27.5], [0.74, 3.87, 27.06]], "largest_force_eV_per_A": 0.03}, "notes_on_the_results": {"warnings": ["ZrO₂'s bare levels, and so the dipole, are those of its partly filled plane, and may be far from a real surface's. So may the line-up, where the crystals hardly bond.", "The joined cell has rearranged, moving an atom of O in ZrO₂ by 2.7 Å, and another search could end elsewhere."]}, "run_times": ["structure search with the learned potential PET-MAD and D3 (252 atoms): 868 s on 16 vCPUs (AMD EPYC).", "r²SCAN+rVV10 potentials and edges of a bulk crystal in our DFT code (12 atoms): 8 s on 16 vCPUs (Intel Xeon).", "HSE06 band edges of a bulk crystal in our DFT code (12 atoms): 8 s on 16 vCPUs (AMD EPYC).", "r²SCAN+rVV10 relaxation of a slab in our DFT code, 5 runs (84 to 252 atoms): 103 to 1,208 s each on 16 vCPUs (AMD EPYC).", "r²SCAN+rVV10 single point of a slab in our DFT code, 2 runs (252 atoms): 368 to 431 s each on 60 vCPUs (AMD EPYC).", "r²SCAN+rVV10 single point of a slab in our DFT code, 3 runs (84 to 168 atoms): 73 to 237 s each on 16 vCPUs (AMD EPYC, Intel Xeon)."]}